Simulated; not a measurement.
{"reaction": "Rh(cod)Cp + N2H4 → Rh(NH2NH)(cod) + CpH", "what": "Protolysis in the gas: the NH2NH of N2H4 takes the place of Cp on Rh, and that leaves with its H.", "abbreviations": {"cod": "1,5-cyclooctadiene, C8H12", "CpH": "cyclopentadiene, C5H6", "Cp": "cyclopentadienyl, C5H5"}, "about": "One reaction of two uncharged molecules in the gas. The first is a precursor for atomic layer or chemical vapour deposition, a fragment of one or the product of its earlier exchanges, and the other a co-reactant, etchant, by-product or radical that it may meet. Such reactions run where doses overlap, and are only analogues of those on a surface. The reaction was listed by rule, so the same pair may react faster in another way, and its molecules may never have been made. Each is taken as a monomer, though some, such as BH3 and many of Al's, dimerise. Formulas show which atoms are joined, and no multiple bonds.", "method": {"program": "PySCF 2.15.1, in Gaussian basis sets with density fitting. Elements beyond Kr have scalar-relativistic core potentials, and lighter ones no relativity.", "search": "The learned potential OrbMol-v2 searched each molecule's shapes, conformers and spins. It sought the path from random guesses with the bonds half made, and by drawing the free molecules together, and followed each saddle down on both sides. Isomers of one complex are taken to interconvert freely.", "structures": "The lowest few forms of each molecule and the lowest path's saddles were relaxed in ωB97X-D3(BJ), in def2-TZVP with def2-SVP on C and H. So were that path's intermediates, and the reactants' complex and the deepest one where the potential binds them by over 34 kJ/mol, in one whole spin. That functional also gave the harmonic vibrations (by finite differences), the dipoles, the Mayer bond orders and the Hirshfeld charges, whose free atoms are spherical, spin-restricted Hartree–Fock ones.", "energies": "Single points on those structures in def2-TZVPD, with no counterpoise correction. ωB97M-V is the main method, and each molecule has the spin that is lowest in it. Open shells are unrestricted, and so is a singlet saddle, pair's complex or molecule with a partly filled d shell, where ωB97X-D3(BJ) finds that lower. Those states were tested for stability only in that functional, from which the others start. The d⁰ molecules of Cr, Ru and Os were tested too, unless a doubt says otherwise, but are taken as open shells only where all four functionals prefer that by 8 kJ/mol or more, since exact exchange favours it. Other singlet molecules are restricted and untested. r²SCAN has no exact exchange, and usually puts barriers too low. Spin–orbit coupling is left out, but for the levels of free O, OH and halogen atoms, which are from separate first-order PBE0 runs in our DFT code.", "thermal_terms": "Ideal gases at 1 bar, of rigid rotors with unscaled harmonic vibrations, each in one conformer. The entropy of modes under about 100 cm⁻¹ is damped by Grimme's formula. All the methods share these terms.", "rates": "Transition-state theory from the free reactants over each saddle, with Eckart's tunnelling. That is in series with their meeting, as hard spheres 5 Å across, and with the products' parting, by detailed balance with such a meeting (or for a single product, with its falling apart at kT/h). They're forward rates, in the limit of high pressure, with any complex in a steady state. An error of 10 kJ/mol changes one eightfold at 300 °C. The shared entropies' error can be tenfold too, and isn't in the spread."}, "known_errors": ["Against measurements on small molecules, ωB97M-V missed three of our five marks. Its reaction enthalpies are off by 7 kJ/mol on average (8%) in 27 cases with no transition metal, which passed, and by 20 (24%) in 14 with one, which missed. Its 16 rates of abstraction are off threefold on average, which passed. Its 12 other rates are off twentyfold, and their changes between like cases by 106%, which missed. The worst are its only two of transition metals: Ti(NMe2)4 with NH3 is ten million times too slow, for no known reason, and Fe(CO)4 with H2, which changes spin, 20,000 times too fast. Its 20 activation energies are off by 7 kJ/mol (42%), which missed. In that order CCSD(T), which lacks that Ti case, is off by 6%, 16%, elevenfold, eightfold and 21%. Four more cases have no calculated rate. Nearly all the rates are of silanes and germanes, and none is of Mo, W, Ru, Rh or Ir, nor of an exchange between centres, a silylation, an addition to an oxo or a transfer of O.", "In 47 random cases with a rate, most of them small, a separate search from other random starts gave one over ten times higher in 1 (2%), by 300,000 times, and over ten times lower in 2.", "DFT refines only the potential's lowest saddle for a stage, unless that fails. "], "molecules": {"Rh(cod)Cp": {"spin": "singlet", "reacting_bonds": ["Rh–C 2.22 Å, order 0.43; summed over that group's 5 donor atoms, 1.81"], "charges_e": ["Rh +0.35"], "dipole_D": 0.19, "symmetry_number": 1}, "N2H4": {"spin": "singlet", "reacting_bonds": ["H–N 1.02 Å, order 0.99"], "dipole_D": 2.04, "symmetry_number": 2}, "Rh(NH2NH)(cod)": {"spin": "singlet", "reacting_bonds": ["Rh–N 1.99 Å, order 0.77; summed over that group's 2 donor atoms, 1.17"], "charges_e": ["Rh +0.28"], "dipole_D": 2.31, "symmetry_number": 1}, "CpH": {"spin": "singlet", "reacting_bonds": ["H–C 1.11 Å, order 0.92"], "dipole_D": 0.49, "symmetry_number": 2}}, "reaction_enthalpy_at_298_K_kJ_mol": {"ωB97M-V": 131.7, "PW6B95-D3(BJ)": 129.6, "PBE0-D3(BJ)": 128.0, "r²SCAN-D4": 115.7, "range": "16.0 kJ/mol, 13% of their mean size", "signs": "agree"}, "of_which_zero_point_kJ_mol": -4.3, "reaction_entropy_at_298_K_J_mol_K": 10.7, "ωB97M-V_reaction_free_energy_at_1_bar_kJ_mol": {"100 °C": 127.6, "200 °C": 126.2, "300 °C": 124.9, "400 °C": 123.4}, "paths": [{"whole_spin": "singlet", "tries": 168, "path": "The lowest found. A lower one may exist.", "stages": [{"saddle_between": "the reactants' complex and the products' complex, by descents on the potential, whose saddle is like this one", "imaginary_mode_cm-1": "639i", "enthalpy_over_the_free_reactants_at_298_K_kJ_mol": {"ωB97M-V": 133.3, "PW6B95-D3(BJ)": 129.5, "PBE0-D3(BJ)": 115.3, "r²SCAN-D4": 92.1, "range": "41.2 kJ/mol, 35% of their mean size", "signs": "agree"}, "of_which_zero_point_kJ_mol": -6.8, "entropy_at_298_K_J_mol_K": -177.3, "parting": ["Rh–C 2.39 Å, order 0.35; summed over that group's 5 donor atoms, 0.68", "H–N 1.58 Å, order 0.19"], "forming": ["Rh–N 2.02 Å, order 0.65; summed over that group's 2 donor atoms, 0.74", "H–C 1.22 Å, order 0.67"], "charge_on_the_first_reactants_atoms_e": 0.09, "structure_Å": "Rh 0.00 0.00 0.00; C 1.25 1.02 1.43; H 2.28 0.88 1.07; C 0.65 -0.04 2.10; H 1.23 -0.96 2.21; C -0.53 0.11 3.04; H -0.51 1.10 3.51; H -0.43 -0.61 3.87; C -1.87 -0.12 2.32; H -2.10 -1.20 2.32; H -2.70 0.36 2.87; C -1.85 0.34 0.88; H -2.63 -0.13 0.26; C -1.32 1.57 0.42; H -1.75 1.95 -0.52; C -0.73 2.64 1.33; H -1.23 2.61 2.31; H -0.94 3.63 0.91; C 0.79 2.47 1.50; H 1.30 3.01 0.69; H 1.14 2.94 2.44; C 0.48 -2.62 -1.93; H 0.08 -3.58 -2.29; C 0.76 -2.42 -0.50; H 0.25 -2.93 0.32; C 1.81 -1.52 -0.38; H 2.37 -1.30 0.53; C 2.32 -1.22 -1.73; H 3.15 -0.55 -1.95; C 1.58 -1.93 -2.63; H 1.70 -1.90 -3.72; N -0.92 -0.31 -1.77; H -0.36 -1.75 -2.08; H -1.93 -0.22 -1.77; N -0.45 0.65 -2.72; H -0.35 1.57 -2.28; H 0.49 0.36 -2.98"}], "lowest_complexes_found": [{"what": "the products' complex", "enthalpy_over_the_free_reactants_at_298_K_kJ_mol": {"ωB97M-V": 90.6, "PW6B95-D3(BJ)": 93.7, "PBE0-D3(BJ)": 82.7, "r²SCAN-D4": 55.6, "range": "38.1 kJ/mol, 47% of their mean size", "signs": "agree"}, "entropy_at_298_K_J_mol_K": -188.1, "parting": ["Rh–C 2.22 Å, order 0.50; summed over that group's 5 donor atoms, 1.05", "H–N 2.61 Å, order 0.00"], "forming": ["Rh–N 2.00 Å, order 0.80; summed over that group's 2 donor atoms, 1.14", "H–C 1.10 Å, order 0.91"], "charge_on_the_first_reactants_atoms_e": 0.01}]}], "rates": {"°C": [100, 200, 300, 400], "log10_rate_constant_cm3_per_molecule_and_s": {"ωB97M-V": [-34.3, -30.2, -27.5, -25.6], "PW6B95-D3(BJ)": [-33.9, -29.8, -27.2, -25.3], "PBE0-D3(BJ)": [-31.8, -28.2, -25.9, -24.2], "r²SCAN-D4": [-28.6, -25.7, -23.7, -22.4], "range": [5.7, 4.5, 3.8, 3.2]}, "ωB97M-V_log10_chance_per_collision": [-24.9, -20.9, -18.2, -16.3], "ωB97M-V_limited_at_300_°C_by": "a saddle", "ωB97M-V_tunnelling_factor_at_the_highest_saddle": [1.1, 1.1, 1.0, 1.0]}, "run_times": ["search over shapes, conformers and spins, with the learned potential OrbMol-v2, 2 runs (26 to 31 atoms): 118 to 213 s each on 16 vCPUs (AMD EPYC).", "ωB97X-D3(BJ) relaxations and vibrations, and single points in four functionals, in PySCF (31 atoms): 2,997 s on 16 vCPUs (AMD EPYC).", "search over shapes, conformers and spins, with the learned potential OrbMol-v2, 2 runs (6 to 11 atoms): 16 to 20 s each on 4 vCPUs (AMD EPYC).", "ωB97X-D3(BJ) relaxations and vibrations, and single points in four functionals, in PySCF, 2 runs (6 to 11 atoms): 35 to 154 s each on 4 vCPUs (AMD EPYC).", "ωB97X-D3(BJ) relaxations and vibrations, and single points in four functionals, in PySCF (26 atoms): 4,237 s on 8 vCPUs (AMD EPYC).", "search for a reaction's path, with the learned potential OrbMol-v2, 2 runs (37 atoms): 2,979 to 3,436 s each on 16 vCPUs (AMD EPYC).", "ωB97X-D3(BJ) saddle search and vibrations, and single points in four functionals, in PySCF (37 atoms): 5,893 s on 16 vCPUs (AMD EPYC).", "ωB97X-D3(BJ) relaxation of a complex, its vibrations, and single points in four functionals, in PySCF (37 atoms): 5,573 s on 16 vCPUs (AMD EPYC)."]}